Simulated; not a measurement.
{"material": "F-43m ErNiSb(110) on Pm-3m SrTiO₃(110)", "family": "junctions of semiconductors and insulators", "design": {"substrate": "SrTiO3", "film": "ErNiSb", "fit": 1}, "method": "One abrupt interface between two stoichiometric slabs in vacuum, at 0 K, with the film strained to the substrate. Indices are on the axes of each space group's standard setting. Each crystal was relaxed beforehand in r²SCAN+rVV10 in VASP. The learned potential PET-MAD ranked its faces and endings, and with D3 chose the arrangement, and but for magnetic metals and some other magnets set the film's thinning and inner displacements and each slab's far face, which DFT holds as they are. r²SCAN+rVV10 in our DFT code (PAW, 480 eV, dipole correction) relaxed up to 6 Å on each side of the interface, and the same atoms of each slab alone, for up to three pairs of endings. The values are those of the pair with the highest work of separation less the cost of its two cuts, which is the potential's less what the bare slabs gain in DFT. Band edges are those of the unstrained bulk crystals in HSE06, plus any spin–orbit shift from r²SCAN in VASP, lined up by the atoms' potentials in each slab's middle, and followed to the interface along any field there.", "check_against_measurements": {"summary": "The valence offsets were compared with published measurements on 103 pairs, whatever face was measured, and the conduction offsets on 40, many of them derived from measured gaps. They were 0.91 and 0.93 eV off (root mean square). Half of the valence offsets were within 0.38 eV, but 19 missed by over 1 eV, and the worst by 3.9 eV. Sorted afterwards, those with a face that is said to be made neutral by a partly filled plane, or with a warning of a field, did no better than predicting no change, and those with a gap of over 6 eV were about 1.2 eV off. The work and the dipole are unchecked. About a fifth of the library was added after this comparison: most of its magnets, ordered alloys and semimetals, every crystal of over 24 atoms, and those with Pr, Nd or a noble gas.", "properties": {"valence offset": {"bar": "missed, with a mean error in a change of 0.92 eV, against a bar of 0.35 and 1.76 for predicting no change", "least_change_taken_as_resolved": "0.95 eV"}, "conduction offset": {"bar": "missed, with a mean error in a change of 0.70 eV, against a bar of 0.35 and 1.42 for predicting no change", "least_change_taken_as_resolved": "0.95 eV"}}}, "known_limit": "Where our DFT code holds a lanthanide's 4f shell in the core, it uses pslibrary's PAW files with an added f projector. That projector was set by agreement with VASP, so a repeat in VASP isn't wholly independent.", "warnings": ["The 4f electrons of Er are held in the core, as for a trivalent atom, by pslibrary's PAW files with an added f projector that was set by agreement with VASP.", "Nothing tests how far the two crystals would react in time, or whether this interface could be grown. Other faces, endings or oxygen contents can give very different values."], "caution": "Some of these results are doubtful; see the notes after them.", "substrate": {"formula": "SrTiO3", "space_group": "Pm-3m", "lattice_lengths_A": [3.902, 3.902, 3.902], "face": "(110)", "cells_in_the_ending": 1, "outer_planes_before_relaxing": "O, SrTiO at 1.4 Å, O₂ at 2.8 Å (the cut goes through a plane of O₂, and leaves it partly filled, with O)", "on_the_relaxed_bare_face": "each element's outermost atom lies at a depth of 0.0 Å for O, 1.0 Å for Ti and 1.0 Å for Sr", "hse06_gap_eV": 3.34, "r2scan_rvv10_gap_without_spin_orbit_coupling_eV": 2.27, "spin_orbit_coupling_included": true, "bare_ionisation_energy_eV": 7.16, "bare_electron_affinity_eV": 3.82}, "film": {"formula": "ErNiSb", "space_group": "F-43m", "lattice_lengths_A": [6.252, 6.252, 6.252], "face": "(110)", "cells_in_the_ending": 1, "outer_planes_before_relaxing": "ErNiSb, ErNiSb at 2.2 Å", "on_the_relaxed_bare_face": "each element's outermost atom lies at a depth of 0.0 Å for Sb, 0.1 Å for Er and 0.3 Å for Ni", "note": "The lattice lengths are the unstrained crystal's, and the bare levels the strained film's.", "hse06_gap_eV": 0.4, "r2scan_rvv10_gap_without_spin_orbit_coupling_eV": 0.38, "spin_orbit_coupling_included": true, "bare_ionisation_energy_eV": 3.95, "bare_electron_affinity_eV": 3.55}, "fit": "3 cells of ErNiSb(110) on 4 of SrTiO₃(110), with [1-1-2] along [001], in 86.1 Å² and 230 atoms; the film is strained by +1.9% and +1.9% in the plane and −1.2% along its normal", "values": {"valence_offset_eV": 3.16, "conduction_offset_eV": 0.22, "work_of_separation_J_per_m2": 1.74, "shortest_distance_across_A": 1.99, "interface_dipole_eV": -0.05, "alignment": "staggered (type II), with the lower conduction edge in SrTiO₃ and the higher valence edge in ErNiSb"}, "standard_errors": {"valence_offset_eV": 0.2, "conduction_offset_eV": 0.2, "interface_dipole_eV": 0.2}, "definitions": {"valence_offset_eV": "The film's valence edge less the substrate's.", "conduction_offset_eV": "The film's conduction edge less the substrate's.", "work_of_separation_J_per_m2": "The energy to part the interface into two relaxed slabs, with the film still strained.", "shortest_distance_across_A": "The shortest distance between an atom of the substrate and one of the film.", "interface_dipole_eV": "How far joining raises the film's levels against the substrate's, from where a common vacuum level puts them.", "standard_errors": "Rough allowances for tied endings, a field in a slab, charge in r²SCAN's bands or a semimetal's gap on the k-mesh. They aren't statistical, and leave out the method's own error."}, "search": ["the learned potential PET-MAD, with D3's dispersion, relaxed 32 placings, and has a work of separation of 1.70 J/m² for this one", "SrTiO₃ ends, before relaxing and in one cell of its face, in O, SrTiO at 1.4 Å, O₂ at 2.8 Å (the cut goes through a plane of O₂, and leaves it partly filled, with O)", "ErNiSb ends, before relaxing and in one cell of its face, in ErNiSb, ErNiSb at 2.2 Å", "the potential has no spin, and was given Y in place of Er"], "other_endings": [], "bonding": "shortest distance across 1.99 Å (Ni–O, the film's atom first); contacts within 1.17 times their covalent radii and 0.7 Å of both atoms' shortest: Ni–O 2.3 per nm² at 1.99–2.04 Å, Er–O 7.0 per nm² at 2.13–2.43 Å, Sb–Ti 1.2 per nm² at 3.28 Å, Sb–Sr 4.6 per nm² at 3.47–3.60 Å, Ni–Sr 1.2 per nm² at 3.55 Å", "structure": {"cell_A": [[7.804, 0.0, 0.0], [0.0, 11.036, 0.0], [0.0, 0.0, 53.76]], "symbols": "O Sr Ti O O O Sr Ti O O O Sr Ti O O O Sr Ti O O O Sr Ti O O O Sr Ti O O O Sr Ti O O O Sr Ti O O O Sr Ti O O O Sr Ti O O O Sr Ti O O O Sr Ti O O O Sr Ti O O O Sr Ti O O O Sr Ti O O O Sr Ti O O O Sr Ti O O O Sr Ti O O O Sr Ti O O O Sr Ti O O O Sr Ti O O O Sr Ti O O O Sr Ti O O O Sr Ti O O O Sr Ti O O O Sr Ti O O O Sr Ti O O O Sr Ti O O Er Ni Sb Er Ni Sb Er Ni Sb Er Ni Sb Er Ni Sb Er Ni Sb Er Ni Sb Er Ni Sb Er Ni Sb Er Ni Sb Er Ni Sb Er Ni Sb Er Ni Sb Er Ni Sb Er Ni Sb Er Ni Sb Er Ni Sb Er Ni Sb Er Ni Sb Er Ni Sb Er Ni Sb Er Ni Sb Er Ni Sb Er Ni Sb Er Ni Sb Er Ni Sb Er Ni Sb Er Ni Sb Er Ni Sb Er Ni Sb", "substrate_atoms": 140, "positions_from_the_learned_potential_A": [[1.95, 4.44, 6.68], [0.0, 0.07, 7.77], [1.95, 3.03, 7.71], [0.0, 2.6, 7.59], [1.95, 1.2, 9.0], [1.95, 3.96, 9.26], [0.0, 2.79, 10.54], [1.95, 0.07, 10.49], [0.0, 11.02, 10.5], [1.95, 4.14, 11.88], [1.95, 1.38, 11.88], [0.0, 0.0, 13.26], [1.95, 2.76, 13.26], [0.0, 2.76, 13.26], [1.95, 1.38, 14.64], [1.95, 4.14, 14.64], [0.0, 2.76, 16.02], [1.95, 0.0, 16.02], [0.0, 0.0, 16.02], [1.95, 4.14, 17.4], [1.95, 1.38, 17.4], [0.0, 0.0, 18.78], [1.95, 2.76, 18.78], [0.0, 2.76, 18.78], [1.93, 1.41, 20.23], [1.92, 4.17, 20.16], [7.78, 2.74, 21.45], [1.96, 0.01, 21.58], [7.8, 10.96, 21.55], [1.68, 4.04, 22.85], [1.83, 1.3, 23.07], [7.8, 10.96, 24.17], [1.92, 2.91, 24.24], [7.72, 2.49, 24.77], [1.81, 4.22, 25.48], [1.95, 9.96, 6.68], [0.0, 5.59, 7.77], [1.95, 8.55, 7.71], [0.0, 8.12, 7.59], [1.95, 6.72, 9.0], [1.95, 9.48, 9.26], [0.0, 8.31, 10.54], [1.95, 5.58, 10.49], [0.0, 5.5, 10.5], [1.95, 9.66, 11.88], [1.95, 6.9, 11.88], [0.0, 5.52, 13.26], [1.95, 8.28, 13.26], [0.0, 8.28, 13.26], [1.95, 6.9, 14.64], [1.95, 9.66, 14.64], [0.0, 8.28, 16.02], [1.95, 5.52, 16.02], [0.0, 5.52, 16.02], [1.95, 9.66, 17.4], [1.95, 6.9, 17.4], [0.0, 5.52, 18.78], [1.95, 8.28, 18.78], [0.0, 8.28, 18.78], [2.01, 6.9, 20.21], [1.97, 9.64, 20.22], [0.02, 8.29, 21.49], [1.96, 5.52, 21.49], [0.0, 5.66, 21.59], [2.1, 9.68, 23.04], [2.14, 6.86, 23.01], [0.04, 5.61, 24.22], [2.02, 8.19, 24.32], [0.08, 8.29, 24.1], [2.05, 6.96, 25.71], [5.86, 4.44, 6.68], [3.9, 0.07, 7.77], [5.85, 3.03, 7.71], [3.9, 2.6, 7.59], [5.85, 1.2, 9.0], [5.85, 3.96, 9.26], [3.9, 2.79, 10.54], [5.85, 0.07, 10.49], [3.9, 11.02, 10.5], [5.85, 4.14, 11.88], [5.85, 1.38, 11.88], [3.9, 0.0, 13.26], [5.85, 2.76, 13.26], [3.9, 2.76, 13.26], [5.85, 1.38, 14.64], [5.85, 4.14, 14.64], [3.9, 2.76, 16.02], [5.85, 0.0, 16.02], [3.9, 0.0, 16.02], [5.85, 4.14, 17.4], [5.85, 1.38, 17.4], [3.9, 0.0, 18.78], [5.85, 2.76, 18.78], [3.9, 2.76, 18.78], [5.88, 1.37, 20.16], [5.89, 4.11, 20.27], [3.88, 2.76, 21.47], [5.86, 11.01, 21.44], [3.91, 0.08, 21.54], [6.01, 4.17, 23.16], [5.92, 1.37, 22.9], [3.95, 0.05, 24.16], [5.81, 2.61, 24.24], [3.82, 2.82, 24.08], [5.51, 1.4, 25.65], [5.86, 9.96, 6.68], [3.9, 5.59, 7.77], [5.85, 8.55, 7.71], [3.9, 8.12, 7.59], [5.85, 6.72, 9.0], [5.85, 9.48, 9.26], [3.9, 8.31, 10.54], [5.85, 5.58, 10.49], [3.9, 5.5, 10.5], [5.85, 9.66, 11.88], [5.85, 6.9, 11.88], [3.9, 5.52, 13.26], [5.85, 8.28, 13.26], [3.9, 8.28, 13.26], [5.85, 6.9, 14.64], [5.85, 9.66, 14.64], [3.9, 8.28, 16.02], [5.85, 5.52, 16.02], [3.9, 5.52, 16.02], [5.85, 9.66, 17.4], [5.85, 6.9, 17.4], [3.9, 5.52, 18.78], [5.85, 8.28, 18.78], [3.9, 8.28, 18.78], [5.8, 6.92, 20.26], [5.84, 9.67, 20.13], [3.91, 8.28, 21.51], [5.85, 5.54, 21.62], [3.89, 5.37, 21.65], [5.79, 9.6, 22.82], [5.73, 6.83, 23.12], [3.93, 5.51, 24.35], [5.96, 8.45, 24.28], [3.98, 8.4, 24.67], [5.97, 9.81, 25.49], [3.11, 1.83, 47.02], [0.43, 0.96, 46.83], [0.53, 3.65, 47.08], [6.97, 1.85, 44.79], [4.37, 0.94, 44.8], [1.79, 11.04, 44.81], [3.07, 1.85, 42.57], [0.49, 0.92, 42.57], [0.49, 3.68, 42.57], [4.37, 9.21, 40.39], [4.39, 0.92, 40.39], [1.79, 0.0, 40.39], [3.07, 1.85, 38.21], [0.49, 0.92, 38.21], [0.49, 3.68, 38.21], [6.97, 1.85, 36.02], [4.39, 0.92, 36.02], [1.79, 0.0, 36.02], [3.07, 1.85, 33.84], [0.49, 0.92, 33.84], [0.49, 3.68, 33.84], [6.97, 1.82, 31.6], [4.39, 0.91, 31.63], [1.77, 11.03, 31.61], [3.1, 1.84, 29.42], [0.49, 0.9, 29.37], [0.51, 3.64, 29.46], [7.16, 1.95, 26.99], [4.41, 1.01, 27.25], [1.91, 10.99, 27.1], [5.71, 5.5, 47.02], [3.03, 4.64, 46.83], [3.13, 7.32, 47.08], [1.77, 5.53, 44.79], [6.97, 4.61, 44.8], [4.39, 3.68, 44.81], [5.67, 5.53, 42.57], [3.09, 4.6, 42.57], [3.09, 7.36, 42.57], [6.97, 1.85, 40.39], [6.99, 4.6, 40.39], [4.39, 3.68, 40.39], [5.67, 5.53, 38.21], [3.09, 4.6, 38.21], [3.09, 7.36, 38.21], [1.77, 5.53, 36.02], [6.99, 4.6, 36.02], [4.39, 3.68, 36.02], [5.67, 5.53, 33.84], [3.09, 4.6, 33.84], [3.09, 7.36, 33.84], [1.77, 5.55, 31.64], [7.01, 4.57, 31.68], [4.37, 3.67, 31.67], [5.65, 5.56, 29.56], [3.1, 4.6, 29.52], [3.07, 7.4, 29.39], [1.79, 5.44, 27.26], [6.88, 4.63, 27.52], [4.49, 3.72, 27.37], [0.51, 9.18, 47.02], [5.63, 8.31, 46.83], [5.74, 11.0, 47.08], [4.37, 9.21, 44.79], [1.77, 8.29, 44.8], [6.99, 7.36, 44.81], [0.47, 9.21, 42.57], [5.69, 8.28, 42.57], [5.69, 0.0, 42.57], [1.77, 5.53, 40.39], [1.79, 8.28, 40.39], [6.99, 7.36, 40.39], [0.47, 9.21, 38.21], [5.69, 8.28, 38.21], [5.69, 0.0, 38.21], [4.37, 9.21, 36.02], [1.79, 8.28, 36.02], [6.99, 7.36, 36.02], [0.47, 9.21, 33.84], [5.69, 8.28, 33.84], [5.69, 0.0, 33.84], [4.38, 9.23, 31.6], [1.78, 8.3, 31.61], [6.99, 7.41, 31.64], [0.46, 9.19, 29.32], [5.64, 8.32, 29.36], [5.71, 0.01, 29.29], [4.47, 9.12, 26.95], [1.73, 8.34, 27.07], [6.9, 7.19, 27.2]], "relaxed_positions_A": [[1.95, 4.44, 6.68], [0.0, 0.07, 7.77], [1.95, 3.03, 7.71], [0.0, 2.6, 7.59], [1.95, 1.2, 9.0], [1.95, 3.96, 9.26], [0.0, 2.79, 10.54], [1.95, 0.07, 10.49], [0.0, 11.02, 10.5], [1.95, 4.14, 11.88], [1.95, 1.38, 11.88], [0.0, 0.0, 13.26], [1.95, 2.76, 13.26], [0.0, 2.76, 13.26], [1.95, 1.38, 14.64], [1.95, 4.14, 14.64], [0.0, 2.76, 16.02], [1.95, 0.0, 16.02], [0.0, 0.0, 16.02], [1.95, 4.14, 17.4], [1.95, 1.38, 17.4], [0.0, 0.0, 18.78], [1.95, 2.76, 18.78], [0.0, 2.76, 18.78], [1.93, 1.41, 20.23], [1.93, 4.17, 20.16], [7.79, 2.75, 21.46], [1.96, 0.01, 21.58], [7.8, 10.95, 21.55], [1.7, 4.05, 22.88], [1.8, 1.31, 23.06], [7.76, 10.97, 24.18], [1.93, 2.89, 24.27], [7.71, 2.56, 24.8], [1.87, 4.21, 25.53], [1.95, 9.96, 6.68], [0.0, 5.59, 7.77], [1.95, 8.55, 7.71], [0.0, 8.12, 7.59], [1.95, 6.72, 9.0], [1.95, 9.48, 9.26], [0.0, 8.31, 10.54], [1.95, 5.58, 10.49], [0.0, 5.5, 10.5], [1.95, 9.66, 11.88], [1.95, 6.9, 11.88], [0.0, 5.52, 13.26], [1.95, 8.28, 13.26], [0.0, 8.28, 13.26], [1.95, 6.9, 14.64], [1.95, 9.66, 14.64], [0.0, 8.28, 16.02], [1.95, 5.52, 16.02], [0.0, 5.52, 16.02], [1.95, 9.66, 17.4], [1.95, 6.9, 17.4], [0.0, 5.52, 18.78], [1.95, 8.28, 18.78], [0.0, 8.28, 18.78], [2.0, 6.9, 20.2], [1.97, 9.64, 20.22], [0.02, 8.29, 21.5], [1.96, 5.52, 21.5], [0.0, 5.66, 21.59], [2.11, 9.68, 23.03], [2.12, 6.85, 23.01], [0.06, 5.59, 24.22], [2.02, 8.2, 24.32], [0.07, 8.3, 24.11], [2.03, 6.92, 25.69], [5.86, 4.44, 6.68], [3.9, 0.07, 7.77], [5.85, 3.03, 7.71], [3.9, 2.6, 7.59], [5.85, 1.2, 9.0], [5.85, 3.96, 9.26], [3.9, 2.79, 10.54], [5.85, 0.07, 10.49], [3.9, 11.02, 10.5], [5.85, 4.14, 11.88], [5.85, 1.38, 11.88], [3.9, 0.0, 13.26], [5.85, 2.76, 13.26], [3.9, 2.76, 13.26], [5.85, 1.38, 14.64], [5.85, 4.14, 14.64], [3.9, 2.76, 16.02], [5.85, 0.0, 16.02], [3.9, 0.0, 16.02], [5.85, 4.14, 17.4], [5.85, 1.38, 17.4], [3.9, 0.0, 18.78], [5.85, 2.76, 18.78], [3.9, 2.76, 18.78], [5.88, 1.37, 20.15], [5.88, 4.12, 20.26], [3.89, 2.76, 21.48], [5.86, 11.02, 21.45], [3.91, 0.1, 21.55], [6.01, 4.18, 23.14], [5.93, 1.39, 22.89], [3.96, 0.05, 24.16], [5.81, 2.61, 24.25], [3.82, 2.79, 24.1], [5.57, 1.35, 25.61], [5.86, 9.96, 6.68], [3.9, 5.59, 7.77], [5.85, 8.55, 7.71], [3.9, 8.12, 7.59], [5.85, 6.72, 9.0], [5.85, 9.48, 9.26], [3.9, 8.31, 10.54], [5.85, 5.58, 10.49], [3.9, 5.5, 10.5], [5.85, 9.66, 11.88], [5.85, 6.9, 11.88], [3.9, 5.52, 13.26], [5.85, 8.28, 13.26], [3.9, 8.28, 13.26], [5.85, 6.9, 14.64], [5.85, 9.66, 14.64], [3.9, 8.28, 16.02], [5.85, 5.52, 16.02], [3.9, 5.52, 16.02], [5.85, 9.66, 17.4], [5.85, 6.9, 17.4], [3.9, 5.52, 18.78], [5.85, 8.28, 18.78], [3.9, 8.28, 18.78], [5.8, 6.91, 20.26], [5.83, 9.67, 20.13], [3.91, 8.28, 21.52], [5.85, 5.54, 21.62], [3.89, 5.37, 21.65], [5.78, 9.61, 22.84], [5.74, 6.83, 23.11], [3.91, 5.53, 24.35], [5.95, 8.43, 24.3], [3.98, 8.38, 24.68], [5.95, 9.78, 25.52], [3.1, 1.82, 46.88], [0.43, 0.95, 46.69], [0.53, 3.64, 46.94], [6.97, 1.85, 44.65], [4.37, 0.93, 44.66], [1.79, 11.03, 44.67], [3.07, 1.84, 42.44], [0.49, 0.91, 42.44], [0.48, 3.68, 42.44], [4.37, 9.2, 40.25], [4.39, 0.91, 40.25], [1.78, -0.0, 40.25], [3.07, 1.84, 38.07], [0.49, 0.91, 38.07], [0.48, 3.68, 38.07], [6.97, 1.84, 35.89], [4.39, 0.91, 35.89], [1.78, -0.0, 35.89], [3.07, 1.84, 33.7], [0.49, 0.91, 33.7], [0.48, 3.68, 33.7], [6.97, 1.81, 31.51], [4.39, 0.9, 31.53], [1.77, 11.02, 31.51], [3.07, 1.82, 29.36], [0.47, 0.9, 29.33], [0.49, 3.62, 29.4], [7.13, 1.94, 26.97], [4.38, 1.02, 27.24], [1.9, 11.0, 27.05], [5.71, 5.5, 46.88], [3.03, 4.63, 46.69], [3.13, 7.32, 46.94], [1.77, 5.52, 44.65], [6.97, 4.61, 44.66], [4.39, 3.67, 44.67], [5.67, 5.52, 42.44], [3.09, 4.59, 42.44], [3.08, 7.35, 42.44], [6.97, 1.84, 40.25], [6.99, 4.59, 40.25], [4.38, 3.68, 40.25], [5.67, 5.52, 38.07], [3.09, 4.59, 38.07], [3.08, 7.35, 38.07], [1.77, 5.52, 35.89], [6.99, 4.59, 35.89], [4.38, 3.68, 35.89], [5.67, 5.52, 33.7], [3.09, 4.59, 33.7], [3.08, 7.35, 33.7], [1.77, 5.54, 31.53], [7.0, 4.57, 31.57], [4.38, 3.65, 31.57], [5.62, 5.58, 29.49], [3.09, 4.6, 29.44], [3.06, 7.41, 29.32], [1.75, 5.46, 27.25], [6.87, 4.63, 27.49], [4.51, 3.67, 27.37], [0.5, 9.17, 46.88], [5.63, 8.31, 46.69], [5.73, 11.0, 46.94], [4.37, 9.2, 44.65], [1.76, 8.29, 44.66], [6.99, 7.35, 44.67], [0.47, 9.2, 42.44], [5.69, 8.27, 42.44], [5.69, -0.0, 42.44], [1.77, 5.52, 40.25], [1.79, 8.27, 40.25], [6.99, 7.35, 40.25], [0.47, 9.2, 38.07], [5.69, 8.27, 38.07], [5.69, -0.0, 38.07], [4.37, 9.2, 35.89], [1.79, 8.27, 35.89], [6.99, 7.35, 35.89], [0.47, 9.2, 33.7], [5.69, 8.27, 33.7], [5.69, -0.0, 33.7], [4.37, 9.22, 31.5], [1.77, 8.3, 31.51], [6.99, 7.4, 31.53], [0.45, 9.2, 29.25], [5.64, 8.31, 29.32], [5.69, 0.01, 29.25], [4.46, 9.14, 26.94], [1.77, 8.33, 27.06], [6.91, 7.21, 27.19]], "largest_force_eV_per_A": 0.073}, "notes_on_the_results": {"warnings": ["The slab of SrTiO₃ carries a field, by which its levels are put 0.25 eV lower at the interface than in its middle. The values are less sure for that.", "SrTiO₃'s bare levels, and so the dipole, are those of its partly filled plane, and may be far from a real surface's. So may the line-up, where the crystals hardly bond.", "In the slab of ErNiSb, the elements' potentials have shifted from the bulk's by amounts that differ by 0.29 eV, and their mean places its edges.", "In r²SCAN's narrower gaps the two crystals' bands overlap, so charge that passes between them may make the offsets too small.", "The joined cell has rearranged, moving an atom of O in SrTiO₃ by 2.8 Å, and another search could end elsewhere."]}, "run_times": ["structure search with the learned potential PET-MAD and D3 (230 atoms): 556 s on 16 vCPUs (Intel Xeon).", "r²SCAN+rVV10 potentials and edges of a bulk crystal in our DFT code, 2 runs (3 to 5 atoms): 4 to 5 s each on 16 vCPUs (AMD EPYC).", "HSE06 band edges of a bulk crystal in our DFT code (5 atoms): 5 s on 16 vCPUs (Intel Xeon).", "HSE06 band edges of a bulk crystal in our DFT code (3 atoms): 26 s on 16 vCPUs (AMD EPYC).", "r²SCAN+rVV10 relaxation of a slab in our DFT code, 3 runs (90 to 230 atoms): 136 to 1,275 s each on 16 vCPUs (AMD EPYC, Intel Xeon).", "r²SCAN+rVV10 single point of a slab in our DFT code, 3 runs (90 to 230 atoms): 112 to 1,137 s each on 16 vCPUs (AMD EPYC, Intel Xeon)."]}